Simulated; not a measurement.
{"series": "Adsorption of the chlorosilanes on Ir(111), with a quarter layer of O in fcc hollows (2×2)", "what_changes": "the number of Cl", "about": "These values are gathered from the members' own records, and the series may have further members that aren't given here. A pair of members is compared in the methods that have both. The methods disagree on it if two put it in opposite orders, each by more than any stated margin, and it's otherwise too close to tell if one is within that margin. Signs are counted likewise. A percentage is null where the mean size is within the margin. Agreement between methods doesn't show that they're right.", "quantities": [{"quantity": "adsorption energy, in eV", "methods_and_checks": ["Plane-wave PAW DFT, with one adsorbate in a periodic slab's cell. A learned potential proposed the poses, r²SCAN+rVV10 relaxed the best, and the other functionals took its lowest structure, which they relaxed again on metals and left as it was elsewhere, so another form may be lower in them. Each value is for the lowest structure found in which the adsorbate stays whole, counted from the clean slab and the free adsorbate, and is negative for binding. A member that reacted in every start, or in effect in its lowest structure, is missing. Reactions weren't searched for and no barrier was calculated, so a member with no remark on a lower product may be only metastable too. Members can also differ in their cell, as each one's coverage shows, and unlike surfaces in their slab's thickness and in how fully they're ended."], "members": [{"member": "SiH4", "note": "1.0 per nm²; no bond to the surface; the search also met a lower product of a reaction, at -2.61 eV in r²SCAN+rVV10; its class is unchecked against measurements; its own record has a doubt", "r²SCAN+rVV10": -0.31, "vdW-DF2": -0.42}, {"member": "SiH3Cl", "note": "1.0 per nm²; Cl bonded to the surface's Ir at 2.56 Å; the search also met a lower product of a reaction, at -4.43 eV in r²SCAN+rVV10; its class is unchecked against measurements", "r²SCAN+rVV10": -0.73, "rev-vdW-DF2": -0.59, "vdW-DF2": -0.4, "RPBE": -0.02}, {"member": "SiH2Cl2", "note": "1.0 per nm²; Cl bonded to the surface's Ir at 2.54 Å; the search also met a lower product of a reaction, at -3.30 eV in r²SCAN+rVV10; its class is unchecked against measurements", "r²SCAN+rVV10": -0.73, "rev-vdW-DF2": -0.58, "vdW-DF2": -0.4}, {"member": "SiHCl3", "note": "1.0 per nm²; Si bonded to the surface's Ir at 2.46 Å, with 2 Si–Cl bonds much stretched; the search also met a lower product of a reaction, at -3.18 eV in r²SCAN+rVV10; its class is unchecked against measurements; its own record has a doubt", "r²SCAN+rVV10": -1.23, "rev-vdW-DF2": -1.13}, {"member": "SiCl4", "note": "1.0 per nm²; Cl bonded to the surface's Ir at 2.70 Å; the search also met a lower product of a reaction, at -2.17 eV in r²SCAN+rVV10; its class is unchecked against measurements", "r²SCAN+rVV10": -0.68, "rev-vdW-DF2": -0.51, "vdW-DF2": -0.46}], "agreement": {"margin": 0.05, "all methods": {"on_each_member's_sign": {"agree": 4, "disagree": 0, "too_close_to_tell": 1}, "on_each_pair's_order": {"agree": 3, "disagree": 2, "too_close_to_tell": 4}}, "vdW-DF2 against r²SCAN+rVV10": {"on_each_member's_sign": {"agree": 4, "disagree": 0}, "on_each_pair's_order": {"agree": 0, "disagree": 0, "too_close_to_tell": 6}, "mean_difference": 0.193, "mean_absolute_difference_as_percent_of_the_mean_size": 40.4, "mean_absolute_difference_in_changes_between_members_as_percent_of_their_mean_size": 109.2}, "rev-vdW-DF2 against r²SCAN+rVV10": {"on_each_member's_sign": {"agree": 4, "disagree": 0}, "on_each_pair's_order": {"agree": 3, "disagree": 0, "too_close_to_tell": 3}, "mean_difference": 0.14, "mean_absolute_difference_as_percent_of_the_mean_size": 16.6, "mean_absolute_difference_in_changes_between_members_as_percent_of_their_mean_size": 13.3}}}]}